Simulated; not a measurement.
{"formula": "Ti5Si2Te2", "space_group": "Cmce", "property": "orbital make-up of the electronic states", "method": {"name": "r²SCAN, with Löwdin's projections of the states", "program": "our DFT code", "known_error": "In our tests on 61 crystals, our DFT code and VASP agreed within 0.05 eV on a centre and 1 point on a share nine times in ten, but another choice of orbitals often changes a share by 10 to 60% of itself, and typically moves a centre by 0.1 eV, or by 0.3 for an early metal's d and 0.7 for a metal's p."}, "notes": ["Our DFT code projects the states on free atoms' orbitals, made orthogonal by Löwdin's method, and our own script averages over energy, so counts and shares are approximate.", "A shell's centre is the mean energy of the middle 80% of its filled states, over all its element's atoms, and its marks are the means around their 10% and 90% points. Its count includes its share of the bonds, so a formally empty shell has one too.", "Energies are from the Fermi level, and states are counted down to −17 eV. A shell may have gaps between its marks, so its centre is a mean and needn't be a level. Weight in a distant band can pull a mark far out, and the centre too.", "Densities of states are of both spins, and are converged to about 5%, except beside narrow peaks and in dips. Those at the Fermi level are averaged over about 0.1 eV, so beside a steep edge they take in its tail.", "The rest of the states lies in shells that aren't named, such as most elements' outer s, or in no orbital, as between the atoms. Most metals' empty p shells aren't projected on, so their neighbours' counts and shares take in part of that weight.", "These states are calculated without spin–orbit coupling, which would split Te 5p."], "structure": {"cell": {"a": 13.863, "b": 6.769, "c": 6.769}, "sites": [["Ti", "4a", 0, 0, 0], ["Ti", "16g", 0.1177, 0.1658, 0.3302], ["Si", "8f", 0, 0.1273, 0.6251], ["Te", "8d", 0.2058, 0, 0]], "relaxed_in": "r²SCAN", "starting_structure": "a guess, made by putting other elements into another crystal's structure, and relaxing or resizing it with learned potentials"}, "values": {"filled_shells": {"Ti 3d": {"electrons_per_atom": 3.1, "centre_eV": -1.83, "lower_mark_eV": -5.3, "upper_mark_eV": -0.3}, "Si 3p": {"electrons_per_atom": 3.1, "centre_eV": -3.52, "lower_mark_eV": -6.6, "upper_mark_eV": -2.0}, "Te 5s": {"electrons_per_atom": 1.7, "centre_eV": -12.79, "lower_mark_eV": -13.6, "upper_mark_eV": -10.2}, "Te 5p": {"electrons_per_atom": 4.4, "centre_eV": -4.53, "lower_mark_eV": -6.2, "upper_mark_eV": -2.6}}, "states_at_the_fermi_level_per_eV_per_atom": 0.45, "mean_states_per_eV_per_atom_in_ranges_from_the_fermi_level": {"−1.5 to 0 eV": 0.7, "−0.3 to 0 eV": 0.75, "0 to 0.3 eV": 0.63, "0 to 1.5 eV": 0.89}, "shares_at_the_fermi_level_percent": {"Ti 3d": 86, "Te 5p": 4, "Si 3p": 3, "the rest": 7}, "states_at_the_fermi_level_per_eV_per_atom_of_its_element": {"Ti 3d": 0.68, "Si 3p": 0.064, "Te 5s": 0.006, "Te 5p": 0.077}}, "ground_state": {"method": "r²SCAN", "program": "our DFT code", "energy_above_hull_meV_per_atom": 37, "magnetic_order": "none"}, "notes_on_the_results": {"notes": ["Within 1.5 eV of the Fermi level the density of states, per eV and atom and averaged over about 0.1 eV, is highest (1.24) at +1.35 eV. Within 1.5 eV of the Fermi level it is lowest (0.31) at −1.25 eV."]}, "run_times": {"this_property": ["Our DFT code, r²SCAN single point with density of states (18 atoms, 6×6×6 k-mesh, 1,210-point k-mesh for the density of states): 61 s on 16 vCPUs (AMD EPYC)."]}}